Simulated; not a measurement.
{"film": "amorphous In–Ga–Zn oxide (In:Ga:Zn = 4:1:1)", "defect": "one Cl in place of an O", "series": "Cl atoms in place of O in amorphous In–Ga–Zn oxide (In:Ga:Zn = 4:1:1), from site to site", "method": "Plane-wave PAW DFT in our DFT code, at the one k-point (¼, ¼, ¼) and at the film's own fixed lattice. r²SCAN found the structures, with the middle of a smooth cutoff at 330 eV in the searches and then at 540 eV. HSE06, DD-PBE0 and HISS are single points at those structures, at 510 eV. DD-PBE0 has 1/ε∞ = 0.257 of exact exchange, by the film's calculated ε∞, and HISS is a double range-separated hybrid. An even number of electrons was relaxed without spin, and then tested for a lower magnetic state in r²SCAN, but not in the hybrids. \"HSE06, relaxed\" is no single point, but has each structure converged again in HSE06. At each charge DFT relaxed starting structures about the site. Where a first round of those gave a form of the wanted sort, with an even number of electrons, a learned potential proposed more. The lowest form of that sort was taken, which needn't be the lowest in the cell. Where hops were searched, it then settled, step by step, into any lower minimum that it reaches with its charge kept, either over less than 0.2 eV or, if that minimum is no hop away, by a way no higher than its lowest hop. The film wasn't annealed about it. At +1 it's the ion Cl⁻ at the chosen O's site, or within 2.5 Å of it. At −1, r²SCAN searched for a form that traps two further electrons on metals, of which one lies within 4.2 Å of that site or of the ion. Where there is none, or the level (+1/−1) lies over the conduction edge, it's a shallow donor as far as this search shows, and any such trap is at most metastable. Its starts had the ion at or beside its site, so that form and level are for an ion that has had no time to diffuse away. Parting into a neutral vacancy and a distant ion is often lower, and is estimated apart, where both were calculated. That adds the vacancy's formation energy to that of the added ion that is its cell's lowest in r²SCAN, with no interaction or barrier. Charge 0 wasn't searched, since all three traps of one electron that we tested gave it to the band in a larger cell. A hop moves the defect by over 1.5 Å, or changes which anions are bonded to each other. It keeps its charge all the way, and in r²SCAN has a barrier back of at least 0.15 eV. Ways on which the charge leaves for a band weren't aimed at, and don't count. A move of under 2.5 Å counts only if the ion both loses a metal and gains one. Changing places with an O was hardly searched. A hop may only cross the void that it's in, and leaving that can take several times as much, so the lowest doesn't show how mobile it is. Its hops were aimed at places between the film's atoms. Most leave its own site vacant, though an O may move in. Those by way of a second vacancy, which may be far lower, weren't searched. A hop's barrier is r²SCAN's highest saddle over the start, with no zero-point energy or correction for images. Where it has several, those within 0.1 eV of that one were tested too, and some lower ones, as where its prefactor is large. Its rate adds the waiting time over any of them that lengthens the wait by a quarter or more in some method. An untested one may still be the slowest. A rate is along that one way, and counts no time in any minimum but the start. A hop's end may fall further. A single hop may be undone, so these aren't the activation energies of diffusion. Climbing-image nudged elastic bands (NEBs) ran towards the likeliest neighbouring minima. A saddle was sought at each hump, and any that converged was relaxed down both sides, until saddles, or NEBs with no hump, joined the two ends, or a few rounds had run. The lowest hops found are given, with each sort of end in turn. Rates are from harmonic transition-state theory with quantum modes and no thermal expansion, times Skodje and Truhlar's tunnelling factor for a parabolic barrier. A prefactor is one saddle's rate divided by exp(−barrier/kT), so it includes the zero-point energy, which the barrier leaves out. Every method's rate has r²SCAN's prefactor, in which any other mode within 15 cm⁻¹ of zero counts as 15. The modes are the whole cell's, at the lower cutoff. Structures and charges are r²SCAN's. A way that was still unjoined after a few rounds of NEBs was dropped, unless those put it under every joined hop, in which case more were run. In, Ga and Zn count as bonded to O, F or N within 2.65, 2.35 and 2.5 Å, and to Cl within 0.35 more. Two anions are bonded within 2.1 Å, or 2.3 with Cl. A metal's count of O leaves out an added O₂. Its bond to O is broken or made if it passes that length by 0.15 Å on both sides.", "film's_making": "The film is modelled by 7 cubic, periodic and stoichiometric cells of 174 atoms, with no surface and no hydrogen of their own. A learned potential cooled each from a melt, at 10 K/ps from 1,900 to 700 K, at no pressure. 1 more of this film's cells was dropped for beginning to crystallise. r²SCAN relaxed the cells to zero pressure, though a cube keeps a shear stress of about 1 GPa, and aged them: it put a vacancy (neutral, and +2) or a proton at each O, or a hydride beside each metal atom, relaxed, undid that and relaxed again, and kept any form that was over 0.04 eV lower with no O–O or metal–metal bond. A wider search can still find lower ones. A sputtered or ALD film isn't made so, and its structure may differ.", "known_errors": "At 14 sites of seven such defects in two compositions, r²SCAN's search was repeated with about twice the starts and paths. Two, of F and Cl in an O's place, found lower starts and hadn't ended. Of the others' 14 lowest barriers, eight stayed within 0.05 eV, and six fell, by 3 to 23%, so a lower hop is often missed. Converged again in cells four times as large, in r²SCAN at the lower cutoff, 13 barriers moved by 0.06 eV (root mean square; 4% of their mean), and one of them by about 20%. Another, which moves 26 atoms, didn't converge there. At the same structures, 94 r²SCAN barriers, none of them O₂'s, differed in VASP by 0.05 eV (root mean square; 4% of their mean), and the oxide ion's by 9%. Against the RPA at the same structures, 131 barriers of F, Cl, N₂ and the oxide ion differed by 8% in r²SCAN, 4% in HSE06, 5% in DD-PBE0 and 14% in HISS (root mean squares, over their mean of 1.3 eV). These defects' prefactors weren't tested, and nor was the harmonic approximation.", "lab_check": "We know of no measured barrier or rate that is surely this defect's, so these values are unchecked.", "cell": {"atoms": "In48 Ga12 Zn12 O102", "side_Å": 13.05, "film's_density_g/cm³": 6.37}, "site": "cell 4, site 133 (In3Zn), an O that was chosen at random, apart from its cell's others", "charges": [{"charge": "+1", "start": {"it_is": "a chloride ion", "its_anions": [{"atom": "Cl", "its_metals_(and_how_many_O_each_has)": "In at 2.48 Å (5 O), In at 2.51 Å (5 O), In at 2.59 Å (5 O)", "Bader_charge_e": -0.63}]}, "search": "18 relaxations at neighbouring places, 11 NEBs and 7 saddles, some of which may be the same", "hops": [{"hop": "Cl moves to another place", "its_move_Å": 2.26, "its_metals": {"kept": "In2", "lost": "In", "gained": "In2"}, "from_its_site_at_the_start_and_the_end_Å": [0.6, 2.2], "an_O_ends_within_1_Å_of_where_it_was": false, "saddles_on_the_way": 2, "film's_change": {"furthest_move": "Cl by 2.26 Å", "move_over_0.5_Å": "1 Cl, 5 O, 2 In and 1 Zn", "bonds_broken": "3 In–O", "bonds_made": "4 In–O and 1 Ga–O"}, "saddle": {"its_unstable_mode_moves_most": "Cl", "its_anions": [{"atom": "Cl", "its_metals_(and_how_many_O_each_has)": "In at 2.42 Å (5 O), In at 2.46 Å (5 O), In at 2.81 Å (5 O)", "Bader_charge_e": -0.65}], "atoms_within_3.5_Å_of_the_moving_Cl_xyz": "Cl 0.00 0.00 0.00; In -0.45 -2.35 -0.32; In 0.69 1.52 1.80; O -0.37 2.68 0.39; In 0.64 2.36 -1.39; O 0.52 -1.91 -2.19; O -2.27 -1.52 -1.27; O 0.84 -2.55 1.45; O 2.30 2.14 0.20; O -1.28 2.08 -2.29; In -2.45 0.02 2.45", "imaginary_wavenumber_cm⁻¹": 80}, "end": {"it_is": "a chloride ion", "its_anions": [{"atom": "Cl", "its_metals_(and_how_many_O_each_has)": "In at 2.52 Å (5 O), In at 2.53 Å (5 O), In at 2.84 Å (5 O), In at 2.93 Å (5 O)", "Bader_charge_e": -0.66}]}, "end_over_the_start_eV": {"r²SCAN": 0.3, "HSE06": 0.3, "DD-PBE0": 0.31, "HISS": 0.41, "HSE06, relaxed": 0.32}, "barrier_eV": {"r²SCAN": 0.5, "HSE06": 0.51, "DD-PBE0": 0.52, "HISS": 0.64, "HSE06, relaxed": 0.53}, "barrier's_range_across_methods": {"eV": 0.14, "percent_of_their_mean": 26}, "zero-point_change_eV": -0.01, "rates": {"100 °C": {"prefactor_THz": 1.4, "log10_of_the_rate_per_second": {"r²SCAN": 5.4, "HSE06": 5.2, "DD-PBE0": 5.1, "HISS": 3.5, "HSE06, relaxed": 5.1}, "range_in_decades": 1.9}, "250 °C": {"prefactor_THz": 1.3, "log10_of_the_rate_per_second": {"r²SCAN": 7.3, "HSE06": 7.2, "DD-PBE0": 7.1, "HISS": 6.0, "HSE06, relaxed": 7.1}, "range_in_decades": 1.4}, "400 °C": {"prefactor_THz": 1.3, "log10_of_the_rate_per_second": {"r²SCAN": 8.4, "HSE06": 8.3, "DD-PBE0": 8.2, "HISS": 7.3, "HSE06, relaxed": 8.2}, "range_in_decades": 1.1}}}], "barriers_of_the_other_hops_that_were_found,_in_r²SCAN_at_the_lower_cutoff_eV": [2.29, 3.77], "notes": ["r²SCAN's search also met a minimum 0.59 eV under the start, with the defect 4.6 Å away and 5 of the atoms moved by over 0.5 Å."]}], "note_on_the_runs": "A run of rough relaxations has up to four, with the time of all and the steps of the longest.", "run_times": ["rough r²SCAN relaxations of a search, in our DFT code, 5 runs (174 atoms): 290 to 2,374 s each on 4 vCPUs (AMD EPYC, Intel Xeon).", "rough r²SCAN bands, with their saddles and descents, in our DFT code, 11 runs (174 atoms): 659 to 2,771 s each on 4 vCPUs (AMD EPYC, Intel Xeon).", "r²SCAN saddle search and single point, in our DFT code (174 atoms): 325 s on 8 vCPUs (Intel Xeon).", "single points in HSE06, DD-PBE0, HISS, with the search for lower states, in our DFT code, 2 runs (174 atoms): 51 to 66 s each on one H100.", "HSE06 saddle search and single point, in our DFT code (174 atoms): 32 s on one H100.", "r²SCAN relaxation and single point, in our DFT code (174 atoms): 478 s on 8 vCPUs (Intel Xeon).", "HSE06 relaxation and single point, in our DFT code (174 atoms): 45 s on one H100.", "the whole cell's rough r²SCAN force constants, by finite differences, in our DFT code, 2 runs (174 atoms): 219 to 223 s each on one H100."]}